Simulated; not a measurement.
{"formula": "BaLuGe4N7", "space_group": "P6_3mc", "property": "band gap", "method": {"name": "HSE06, without phonons or spin–orbit coupling, but for the values that name the coupling", "program": "dft", "known_error": "In our tests on 150 semiconductors to which it gave 1 to 4 eV, HSE06 missed the measured gap by 0.3 eV on average, and was up to about 1 eV too narrow in ionic ones."}, "structure": {"cell": {"a": 6.245, "c": 10.192}, "sites": [["Ba", "2b", "1/3", "2/3", 0], ["Lu", "2b", "1/3", "2/3", 0.3733], ["Ge", "2a", 0, 0, 0.4476], ["Ge", "6c", 0.1735, 0.8265, 0.6836], ["N", "2a", 0, 0, 0.2555], ["N", "6c", 0.1597, 0.8403, 0.5043], ["N", "6c", 0.4947, 0.5053, 0.7425]], "relaxed_in": "r²SCAN", "starting_structure": "a guess, made by putting other elements into another crystal's structure, and relaxing or resizing it with learned potentials"}, "values": {"band_gap_eV": 2.98, "gap_type": "direct", "valence_top_at": "Γ", "conduction_bottom_at": "Γ", "least_direct_gap_eV": 2.98, "band_gap_with_spin_orbit_eV": 2.97}, "ground_state": {"method": "r²SCAN", "program": "dft", "energy_above_hull_meV_per_atom": 0, "band_gap_eV": 2.11, "magnetic_order": "none"}, "notes_on_the_results": {"notes": ["The gap with spin–orbit coupling is HSE06's, less the 0.01 eV that the coupling takes from the gap in r²SCAN on this structure."]}, "run_times": {"this_property": ["HSE06 single point with band energies (26 atoms, 48 k-points, bands at 4 k-points): 99 s on 16 vCPUs (Intel Xeon).", "r²SCAN+SOC single point with band energies (26 atoms, 48 k-points, with a search for the band edges over many further k-points): 2.3 min on 16 vCPUs (Intel Xeon).", "Together these used 63 vCPU-minutes.", "Of these, the runs added for a study of the band edges with spin–orbit coupling (methods run: r²SCAN+SOC) used 37 vCPU-minutes.", "A calculation may also rest on runs that weren't added for it."]}}